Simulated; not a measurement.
{"material": "amorphous Si₇₇La₁₆Ti₇ oxynitride with 20% N", "family": "silicate, aluminate and oxynitride glasses", "design": {"Al": 0, "Mg": 0, "Sr": 0, "La": 16, "Y": 0, "Sc": 0, "Ta": 0, "Ti": 7, "nitrogen": 20}, "nominal_atomic_percent": {"Si": 28.05, "La": 5.83, "Ti": 2.55, "O": 50.86, "N": 12.71}, "method": "One small cell of this glass, which a learned potential quenched from the melt. r²SCAN in the DFT code relaxed the atoms without spin, in a cell whose volume the potential had set, and HSE06 was run on the result. A gap lies between a cell's highest filled and lowest empty levels at Γ, so tail and defect states count. The formation energy is from the elements' crystals and O₂ and N₂ molecules, with no correction. The quench is many orders of magnitude faster than any real melt's, and the glass has no hydrogen or pores, so a deposited film may be denser or lighter. This composition may crystallise, unmix or lose nitrogen when it is really melted.", "check_against_measurements": "None of these values has been checked against measurements.", "atoms_in_the_cell": {"La": 5, "N": 11, "O": 41, "Si": 23, "Ti": 2}, "shows_crystalline_order": false, "formation_energy_ev_per_atom": -2.601, "r2scan_gap_ev": 2.131, "hse06_gap_ev": 3.231, "relaxation": {"converged": true, "steps": 7, "energy_change_ev": -0.222, "largest_force_left_ev_per_angstrom": 0.053}, "structure_from_the_learned_potential": {"cubic_cell_side_angstrom": 10.485, "positions_angstrom": {"La": [[0.757, 4.533, 7.389], [0.332, 8.279, 3.218], [10.046, 0.825, 7.383], [5.84, 2.328, 1.38], [6.251, 1.397, 6.327]], "N": [[4.91, 6.025, 1.906], [7.594, 6.673, 8.514], [8.398, 8.966, 3.693], [1.374, 2.518, 0.924], [1.276, 0.616, 9.312], [1.68, 6.909, 7.841], [10.039, 4.755, 1.608], [7.609, 6.282, 2.839], [1.557, 1.86, 5.887], [5.644, 7.83, 3.956], [8.45, 1.285, 5.3]], "O": [[1.32, 8.299, 10.171], [9.655, 7.993, 7.111], [2.036, 1.225, 3.321], [8.923, 4.596, 9.519], [8.263, 9.245, 9.515], [9.257, 7.007, 0.165], [6.762, 7.624, 0.494], [8.886, 1.174, 2.897], [3.789, 0.31, 7.246], [1.047, 3.563, 3.507], [7.631, 7.113, 5.632], [1.276, 9.561, 6.976], [6.541, 2.333, 3.693], [0.812, 5.598, 9.86], [5.852, 9.893, 8.745], [2.531, 3.23, 8.872], [2.378, 4.944, 1.702], [4.396, 4.127, 0.06], [3.231, 6.448, 10.177], [5.907, 9.805, 5.756], [3.456, 3.126, 4.416], [8.698, 3.835, 3.788], [1.808, 10.194, 1.307], [4.607, 3.479, 6.758], [1.322, 7.521, 5.428], [2.836, 5.249, 5.946], [0.037, 10.082, 4.58], [7.006, 0.859, 0.218], [3.489, 9.759, 4.698], [4.018, 7.729, 6.124], [10.059, 6.284, 3.78], [3.148, 6.801, 3.87], [3.494, 9.703, 9.735], [5.064, 5.183, 4.581], [0.082, 2.764, 8.724], [3.867, 1.404, 1.429], [4.769, 1.682, 9.123], [6.307, 4.072, 8.609], [7.804, 0.963, 8.126], [9.308, 5.404, 6.801], [6.922, 5.091, 0.396]], "Si": [[7.367, 5.079, 9.258], [8.496, 6.773, 6.966], [1.915, 9.838, 10.178], [2.818, 6.844, 5.486], [1.081, 3.941, 1.904], [8.161, 2.295, 3.902], [2.309, 1.233, 1.73], [1.934, 2.473, 4.345], [0.801, 7.995, 6.951], [4.39, 0.104, 8.752], [9.829, 5.463, 0.084], [6.568, 6.305, 1.451], [8.983, 0.015, 4.159], [1.35, 2.263, 9.65], [4.728, 6.442, 3.55], [7.967, 7.7, 9.868], [7.406, 7.649, 4.067], [4.818, 8.834, 5.118], [1.814, 6.892, 9.497], [9.069, 5.261, 3.034], [3.694, 5.387, 0.847], [7.245, 0.048, 9.354], [4.056, 4.227, 5.426]], "Ti": [[4.44, 3.42, 8.762], [2.435, 0.181, 5.968]]}}, "structure_relaxed_by_dft": {"cubic_cell_side_angstrom": 10.485, "positions_angstrom": {"La": [[0.754, 4.532, 7.347], [0.274, 8.152, 3.163], [10.014, 0.818, 7.43], [5.864, 2.323, 1.43], [6.286, 1.351, 6.257]], "N": [[4.918, 6.014, 1.908], [7.591, 6.676, 8.539], [8.434, 8.925, 3.74], [1.371, 2.547, 0.906], [1.268, 0.635, 9.309], [1.661, 6.915, 7.838], [10.053, 4.829, 1.64], [7.622, 6.275, 2.847], [1.555, 1.823, 5.843], [5.649, 7.823, 3.963], [8.544, 1.221, 5.32]], "O": [[1.326, 8.33, 10.152], [9.63, 8.003, 7.083], [2.064, 1.249, 3.288], [8.933, 4.617, 9.551], [8.226, 9.263, 9.5], [9.217, 7.046, 0.196], [6.73, 7.658, 0.526], [8.884, 1.126, 2.893], [3.765, 0.324, 7.221], [1.061, 3.578, 3.499], [7.602, 7.073, 5.649], [1.228, 9.567, 6.966], [6.568, 2.262, 3.773], [0.798, 5.649, 9.895], [5.835, 9.942, 8.683], [2.551, 3.225, 8.878], [2.385, 4.962, 1.692], [4.401, 4.129, 0.058], [3.231, 6.455, 10.168], [5.969, 9.736, 5.778], [3.457, 3.138, 4.427], [8.697, 3.773, 3.75], [1.829, 10.223, 1.288], [4.573, 3.512, 6.78], [1.314, 7.521, 5.421], [2.809, 5.264, 5.923], [0.15, 10.039, 4.412], [6.981, 0.841, 0.236], [3.552, 9.805, 4.707], [4.007, 7.737, 6.12], [10.011, 6.189, 3.939], [3.145, 6.812, 3.858], [3.495, 9.714, 9.716], [5.048, 5.187, 4.593], [0.092, 2.798, 8.694], [3.871, 1.453, 1.404], [4.756, 1.697, 9.123], [6.33, 4.05, 8.626], [7.808, 0.994, 8.15], [9.279, 5.386, 6.835], [6.943, 5.117, 0.414]], "Si": [[7.375, 5.068, 9.274], [8.478, 6.766, 6.978], [1.925, 9.864, 10.172], [2.81, 6.858, 5.477], [1.08, 3.96, 1.894], [8.194, 2.225, 3.921], [2.313, 1.261, 1.699], [1.949, 2.471, 4.322], [0.776, 7.995, 6.935], [4.366, 0.122, 8.714], [9.812, 5.516, 0.104], [6.575, 6.319, 1.462], [9.07, 10.456, 4.138], [1.336, 2.278, 9.635], [4.725, 6.441, 3.552], [7.919, 7.728, 9.884], [7.411, 7.631, 4.088], [4.836, 8.83, 5.134], [1.813, 6.912, 9.495], [9.057, 5.232, 3.086], [3.702, 5.386, 0.833], [7.21, 0.077, 9.349], [4.044, 4.243, 5.444]], "Ti": [[4.432, 3.416, 8.764], [2.413, 0.143, 5.938]]}}, "run_times": ["a learned potential's quench at 7 K/ps in LAMMPS, 4 melts to a run, 4 runs (398 to 401 atoms): 4,393 to 4,802 s each on 4 vCPUs (AMD EPYC).", "a learned potential's quench of 6 small cells in LAMMPS (80 atoms): 281 s on 4 vCPUs (AMD EPYC).", "r²SCAN relaxation, 6 runs (77 to 82 atoms): 53 to 91 s each on 16 vCPUs (AMD EPYC).", "r²SCAN single point, 6 runs (77 to 82 atoms): 7 to 11 s each on 16 vCPUs (AMD EPYC, Intel Xeon).", "HSE06 single point, 6 runs (77 to 82 atoms): 14 to 24 s each on 16 vCPUs (AMD EPYC)."]}